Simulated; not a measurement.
{"material": "Pm-3m TiRu(110) on Pnma YF₃(010)", "family": "metals on semiconductors and insulators", "design": {"substrate": "YF3", "film": "TiRu", "fit": 1}, "method": "One abrupt interface between two stoichiometric slabs in vacuum, at 0 K, with the film strained to the substrate. Indices are on the axes of each space group's standard setting. Each crystal was relaxed beforehand in r²SCAN+rVV10 in VASP. The learned potential PET-MAD ranked its faces and endings, and with D3 chose the arrangement, and but for magnetic metals and some other magnets set the film's thinning and inner displacements and each slab's far face, which DFT holds as they are. r²SCAN+rVV10 in our DFT code (PAW, 480 eV, dipole correction) relaxed up to 6 Å on each side of the interface, and the same atoms of each slab alone, for up to three pairs of endings. The values are those of the pair with the highest work of separation less the cost of its two cuts, which is the potential's less what the bare slabs gain in DFT. Band edges are those of the unstrained bulk crystals in HSE06, plus any spin–orbit shift from r²SCAN in VASP, lined up by the atoms' potentials in each slab's middle, and followed to the interface along any field there.", "check_against_measurements": {"summary": "The barriers were compared with published measurements on 249 pairs, whatever face was measured and with a pair's two barriers related by its measured gap, and were 0.45 eV off for electrons and 0.53 for holes (root mean square), with the largest misses on wide gaps. Their differences between two substrates under one metal beat predicting none, though for electrons only narrowly without the gaps of over 5 eV, but those between two metals on one substrate didn't: they were 0.44 eV off against 0.38, though 70% of those measured at 0.2 eV or more had the right sign. The works were compared with those of 62 pairs, mostly from liquid drops on ceramics or glass and then raised by 28% (the median by which the solid metals' calculated surface energies exceed their liquids' measured surface tensions), and were 0.76 J/m² too high on average, most of all on nitrides, SiC and diamond, and their differences were worse than predicting none (1.04 against 0.54 J/m²). The dipole is unchecked. Where two metals' barriers were calculated to differ by 0.65 eV or more, the measured difference was typically a third of that, so a ranking of metals is the calculation's, and may not hold in real contacts. The 25 electron barriers that were calculated at 0.6 eV or less, with 1.5 eV or more for holes, were 0.5 eV too low on average. About a fifth of the library was added after this comparison: most of its magnets, ordered alloys and semimetals, every crystal of over 24 atoms, and those with Pr, Nd or a noble gas. Eleven electron barriers with those metals, seven of them Cr's, were then 0.77 eV off, or 0.43 without Cr on BN, which was 2.2 eV too low. Three more were stopped unfinished.", "properties": {"electron barrier": {"bar": "missed, with an error in a change of substrate of 0.63 eV, against a bar of 0.40 and 1.31 for predicting no change", "least_change_taken_as_resolved": "0.65 eV"}, "hole barrier": {"bar": "missed, with an error in a change of substrate of 0.80 eV, against a bar of 0.40 and 1.71 for predicting no change", "least_change_taken_as_resolved": "0.8 eV"}}, "failed": {"a barrier's change between two metals on one substrate": "an error of 0.44 eV, against a bar of 0.40 and 0.38 for predicting no change", "work of separation": "an error in a change of 1.04 J/m², against a bar of 0.45 and 0.54 for predicting no change"}}, "known_limit": "Against measurements of liquid metals on crystals with a gap, this method's works of separation did worse than predicting no change. They are those of ideal, clean faces, and can be many times the measured ones, above all on diamond, SiC and nitrides.", "warnings": ["Nothing tests how far the two crystals would react in time, or whether this interface could be grown. Other faces, endings or oxygen contents can give very different values."], "substrate": {"formula": "YF3", "space_group": "Pnma", "lattice_lengths_A": [6.37, 6.835, 4.34], "face": "(010)", "cells_in_the_ending": 1, "outer_planes_before_relaxing": "F₂, Y₂F₂ at 1.3 Å, F₂ at 2.6 Å", "on_the_relaxed_bare_face": "each element's outermost atom lies at a depth of 0.0 Å for F and 1.3 Å for Y", "hse06_gap_eV": 10.31, "r2scan_rvv10_gap_without_spin_orbit_coupling_eV": 8.72, "spin_orbit_coupling_included": true, "bare_ionisation_energy_eV": 10.79, "bare_electron_affinity_eV": 0.48}, "film": {"formula": "TiRu", "space_group": "Pm-3m", "lattice_lengths_A": [3.064, 3.064, 3.064], "face": "(110)", "cells_in_the_ending": 1, "outer_planes_before_relaxing": "TiRu, TiRu at 2.2 Å", "on_the_relaxed_bare_face": "each element's outermost atom lies at a depth of 0.0 Å for Ti and 0.1 Å for Ru", "note": "The lattice lengths are the unstrained crystal's, and the bare levels the strained film's.", "bare_work_function_eV": 4.54}, "fit": "2 cells of TiRu(110) on 1 of YF₃(010), with [1-10] along [001], in 27.6 Å² and 72 atoms; the film is strained by +4.0% and +0.2% in the plane and −0.8% along its normal", "values": {"electron_barrier_eV": 3.24, "hole_barrier_eV": 7.07, "work_of_separation_J_per_m2": 1.12, "shortest_distance_across_A": 2.07, "interface_dipole_eV": 0.82}, "standard_errors": {}, "definitions": {"electron_barrier_eV": "The substrate's conduction edge less the Fermi level.", "hole_barrier_eV": "The Fermi level less the substrate's valence edge.", "work_of_separation_J_per_m2": "The energy to part the interface into two relaxed slabs, with the film still strained.", "shortest_distance_across_A": "The shortest distance between an atom of the substrate and one of the film.", "interface_dipole_eV": "How far joining raises the film's levels against the substrate's, from where a common vacuum level puts them."}, "search": ["the learned potential PET-MAD, with D3's dispersion, relaxed 32 placings, and has a work of separation of 1.47 J/m² for this one", "YF₃ ends, before relaxing and in one cell of its face, in F₂, Y₂F₂ at 1.3 Å, F₂ at 2.6 Å", "TiRu ends, before relaxing and in one cell of its face, in TiRu, TiRu at 2.2 Å"], "other_endings": [], "bonding": "shortest distance across 2.07 Å (Ti–F, the film's atom first); contacts within 1.17 times their covalent radii and 0.7 Å of both atoms' shortest: Ti–F 7.2 per nm² at 2.07 Å, Ru–Y 7.2 per nm² at 3.71 Å", "structure": {"cell_A": [[4.34, 0.0, 0.0], [0.0, 6.37, 0.0], [0.0, 0.0, 46.08]], "symbols": "F F Y Y F F F F F F Y Y F F F F F F Y Y F F F F F F Y Y F F F F F F Y Y F F F F F F Y Y F F F F Ti Ru Ti Ru Ti Ru Ti Ru Ti Ru Ti Ru Ti Ru Ti Ru Ti Ru Ti Ru Ti Ru Ti Ru", "substrate_atoms": 48, "positions_from_the_learned_potential_A": [[2.77, 4.19, 6.82], [3.74, 1.01, 6.82], [4.0, 5.56, 8.08], [2.51, 2.38, 8.09], [0.45, 3.32, 8.04], [1.73, 0.13, 8.04], [3.79, 1.05, 9.4], [2.72, 4.24, 9.4], [0.52, 5.33, 10.24], [1.65, 2.14, 10.24], [0.27, 0.84, 11.53], [1.89, 4.02, 11.53], [3.97, 3.05, 11.54], [2.54, 6.23, 11.54], [1.66, 2.13, 12.82], [0.51, 5.31, 12.82], [2.68, 4.24, 13.68], [3.83, 1.06, 13.68], [4.07, 5.54, 14.96], [2.44, 2.35, 14.96], [0.37, 3.32, 14.96], [1.8, 0.13, 14.96], [3.83, 1.06, 16.23], [2.68, 4.24, 16.23], [0.51, 5.31, 17.1], [1.66, 2.13, 17.1], [0.27, 0.83, 18.37], [1.9, 4.02, 18.37], [3.97, 3.05, 18.37], [2.54, 6.24, 18.37], [1.66, 2.13, 19.65], [0.51, 5.31, 19.65], [2.68, 4.24, 20.51], [3.83, 1.06, 20.51], [4.08, 5.52, 21.76], [2.43, 2.34, 21.76], [0.37, 3.31, 21.82], [1.81, 0.13, 21.82], [3.83, 1.05, 23.09], [2.68, 4.24, 23.09], [0.51, 5.32, 23.97], [1.65, 2.13, 23.97], [0.24, 0.84, 25.2], [1.93, 4.03, 25.2], [3.94, 3.07, 25.27], [2.57, 6.25, 25.27], [1.56, 2.16, 26.48], [0.6, 5.35, 26.48], [3.25, 5.5, 39.26], [1.08, 0.73, 39.12], [1.08, 5.51, 37.18], [3.25, 0.73, 37.11], [3.25, 5.5, 34.98], [1.08, 0.73, 34.96], [1.08, 5.5, 32.84], [3.25, 0.73, 32.85], [3.25, 5.5, 30.66], [1.08, 0.72, 30.7], [1.06, 5.47, 28.47], [3.28, 0.74, 28.74], [3.25, 2.32, 39.26], [1.08, 3.91, 39.12], [1.08, 2.32, 37.18], [3.25, 3.91, 37.11], [3.25, 2.32, 34.98], [1.08, 3.91, 34.96], [1.08, 2.31, 32.84], [3.26, 3.91, 32.85], [3.25, 2.32, 30.65], [1.08, 3.91, 30.7], [1.1, 2.29, 28.47], [3.24, 3.93, 28.74]], "relaxed_positions_A": [[2.77, 4.19, 6.82], [3.74, 1.01, 6.82], [4.0, 5.56, 8.08], [2.51, 2.38, 8.09], [0.45, 3.32, 8.04], [1.73, 0.13, 8.04], [3.79, 1.05, 9.4], [2.72, 4.24, 9.4], [0.52, 5.33, 10.24], [1.65, 2.14, 10.24], [0.27, 0.84, 11.53], [1.89, 4.02, 11.53], [3.97, 3.05, 11.54], [2.54, 6.23, 11.54], [1.66, 2.13, 12.82], [0.51, 5.31, 12.82], [2.68, 4.24, 13.68], [3.83, 1.06, 13.68], [4.07, 5.54, 14.96], [2.44, 2.35, 14.96], [0.37, 3.32, 14.96], [1.8, 0.13, 14.96], [3.83, 1.06, 16.23], [2.68, 4.24, 16.23], [0.51, 5.31, 17.1], [1.66, 2.13, 17.1], [0.27, 0.83, 18.37], [1.9, 4.02, 18.37], [3.97, 3.05, 18.37], [2.54, 6.24, 18.37], [1.66, 2.13, 19.65], [0.51, 5.31, 19.65], [2.68, 4.24, 20.51], [3.83, 1.06, 20.51], [4.07, 5.54, 21.79], [2.44, 2.35, 21.79], [0.37, 3.32, 21.79], [1.8, 0.14, 21.79], [3.83, 1.06, 23.07], [2.68, 4.24, 23.07], [0.52, 5.32, 23.94], [1.65, 2.13, 23.94], [0.25, 0.83, 25.22], [1.92, 4.02, 25.22], [3.94, 3.06, 25.21], [2.56, 6.25, 25.21], [1.57, 2.15, 26.46], [0.6, 5.34, 26.46], [3.26, 5.49, 39.21], [1.08, 0.72, 39.07], [1.08, 5.5, 37.13], [3.25, 0.72, 37.06], [3.25, 5.5, 34.93], [1.08, 0.72, 34.91], [1.08, 5.5, 32.78], [3.25, 0.72, 32.81], [3.25, 5.5, 30.63], [1.08, 0.72, 30.69], [1.05, 5.48, 28.47], [3.28, 0.74, 28.69], [3.26, 2.31, 39.21], [1.08, 3.9, 39.07], [1.08, 2.31, 37.13], [3.25, 3.9, 37.06], [3.25, 2.31, 34.93], [1.08, 3.9, 34.91], [1.09, 2.31, 32.78], [3.26, 3.91, 32.81], [3.26, 2.31, 30.63], [1.09, 3.9, 30.69], [1.11, 2.29, 28.47], [3.23, 3.92, 28.69]], "largest_force_eV_per_A": 0.024}, "run_times": ["structure search with the learned potential PET-MAD and D3 (72 atoms): 147 s on 16 vCPUs (AMD EPYC).", "r²SCAN+rVV10 potentials and edges of a bulk crystal in our DFT code (16 atoms): 5 s on 16 vCPUs (AMD EPYC).", "HSE06 band edges of a bulk crystal in our DFT code (16 atoms): 9 s on 16 vCPUs (Intel Xeon).", "r²SCAN+rVV10 relaxation of a slab in our DFT code, 3 runs (24 to 72 atoms): 47 to 293 s each on 16 vCPUs (Intel Xeon).", "r²SCAN+rVV10 single point of a slab in our DFT code, 3 runs (24 to 72 atoms): 24 to 247 s each on 16 vCPUs (Intel Xeon)."]}